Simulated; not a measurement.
{"material": "I-4 ZnGa₂Te₄(100) on Ima2 Ba₂In₂O₅(100)", "family": "junctions of semiconductors and insulators", "design": {"substrate": "Ba2In2O5", "film": "ZnGa2Te4", "fit": 1}, "method": "One abrupt interface between two stoichiometric slabs in vacuum, at 0 K, with the film strained to the substrate. Indices are on the axes of each space group's standard setting. Each crystal was relaxed beforehand in r²SCAN+rVV10 in VASP. The learned potential PET-MAD ranked its faces and endings, and with D3 chose the arrangement, and but for magnetic metals and some other magnets set the film's thinning and inner displacements and each slab's far face, which DFT holds as they are. r²SCAN+rVV10 in our DFT code (PAW, 480 eV, dipole correction) relaxed up to 6 Å on each side of the interface, and the same atoms of each slab alone, for up to three pairs of endings. The values are those of the pair with the highest work of separation less the cost of its two cuts, which is the potential's less what the bare slabs gain in DFT. Band edges are those of the unstrained bulk crystals in HSE06, plus any spin–orbit shift from r²SCAN in VASP, lined up by the atoms' potentials in each slab's middle, and followed to the interface along any field there.", "check_against_measurements": {"summary": "The valence offsets were compared with published measurements on 103 pairs, whatever face was measured, and the conduction offsets on 40, many of them derived from measured gaps. They were 0.91 and 0.93 eV off (root mean square). Half of the valence offsets were within 0.38 eV, but 19 missed by over 1 eV, and the worst by 3.9 eV. Sorted afterwards, those with a face that is said to be made neutral by a partly filled plane, or with a warning of a field, did no better than predicting no change, and those with a gap of over 6 eV were about 1.2 eV off. The work and the dipole are unchecked. About a fifth of the library was added after this comparison: most of its magnets, ordered alloys and semimetals, every crystal of over 24 atoms, and those with Pr, Nd or a noble gas.", "properties": {"valence offset": {"bar": "missed, with a mean error in a change of 0.92 eV, against a bar of 0.35 and 1.76 for predicting no change", "least_change_taken_as_resolved": "0.95 eV"}, "conduction offset": {"bar": "missed, with a mean error in a change of 0.70 eV, against a bar of 0.35 and 1.42 for predicting no change", "least_change_taken_as_resolved": "0.95 eV"}}}, "known_limit": "Our DFT code often warns that a k-mesh, which is shifted off Γ, lacks the crystal's symmetry. For 107 bulk crystals with that warning, the HSE06 gaps were within 0.1 eV of VASP's. Its effect on the slabs is untested.", "warnings": ["Nothing tests how far the two crystals would react in time, or whether this interface could be grown. Other faces, endings or oxygen contents can give very different values."], "caution": "Some of these results are doubtful; see the notes after them.", "substrate": {"formula": "Ba2In2O5", "space_group": "Ima2", "lattice_lengths_A": [16.691, 6.109, 5.96], "face": "(100)", "cells_in_the_ending": 1, "outer_planes_before_relaxing": "InO, O₂ at 1.9 Å, Ba₂ at 2.4 Å (the cut goes through a plane of In₂O₂, and leaves it partly filled, with InO)", "on_the_relaxed_bare_face": "each element's outermost atom lies at a depth of 0.0 Å for O, 0.8 Å for In and 2.8 Å for Ba", "hse06_gap_eV": 2.18, "r2scan_rvv10_gap_without_spin_orbit_coupling_eV": 1.34, "spin_orbit_coupling_included": true, "bare_ionisation_energy_eV": 6.02, "bare_electron_affinity_eV": 3.84}, "film": {"formula": "ZnGa2Te4", "space_group": "I-4", "lattice_lengths_A": [5.977, 5.977, 11.822], "face": "(100)", "cells_in_the_ending": 1, "outer_planes_before_relaxing": "Te₂, ZnGa₂ at 1.6 Å, Te₄ at 3.1 Å (the cut goes through a plane of Te₄, and leaves it partly filled, with Te₂)", "on_the_relaxed_bare_face": "each element's outermost atom lies at a depth of 0.0 Å for Te, 1.5 Å for Ga and 2.0 Å for Zn", "note": "The lattice lengths are the unstrained crystal's, and the bare levels the strained film's.", "hse06_gap_eV": 1.54, "r2scan_rvv10_gap_without_spin_orbit_coupling_eV": 1.39, "spin_orbit_coupling_included": true, "bare_ionisation_energy_eV": 5.71, "bare_electron_affinity_eV": 4.17}, "fit": "1 cell of ZnGa₂Te₄(100) on 2 of Ba₂In₂O₅(100), with [010] along [010], in 72.8 Å² and 164 atoms; the film is strained by +2.2% and +0.8% in the plane and −1.3% along its normal", "values": {"valence_offset_eV": 0.06, "conduction_offset_eV": -0.58, "work_of_separation_J_per_m2": 0.91, "shortest_distance_across_A": 1.81, "interface_dipole_eV": -0.25, "alignment": "between types I and II, as the two valence edges are nearly level"}, "standard_errors": {}, "definitions": {"valence_offset_eV": "The film's valence edge less the substrate's.", "conduction_offset_eV": "The film's conduction edge less the substrate's.", "work_of_separation_J_per_m2": "The energy to part the interface into two relaxed slabs, with the film still strained.", "shortest_distance_across_A": "The shortest distance between an atom of the substrate and one of the film.", "interface_dipole_eV": "How far joining raises the film's levels against the substrate's, from where a common vacuum level puts them."}, "search": ["the learned potential PET-MAD, with D3's dispersion, relaxed 32 placings, and has a work of separation of 0.95 J/m² for this one", "Ba₂In₂O₅ ends, before relaxing and in one cell of its face, in InO, O₂ at 1.9 Å, Ba₂ at 2.4 Å (the cut goes through a plane of In₂O₂, and leaves it partly filled, with InO)", "ZnGa₂Te₄ ends, before relaxing and in one cell of its face, in Te₂, ZnGa₂ at 1.6 Å, Te₄ at 3.1 Å (the cut goes through a plane of Te₄, and leaves it partly filled, with Te₂)"], "other_endings": [], "bonding": "shortest distance across 1.81 Å (Ga–O, the film's atom first); contacts within 1.17 times their covalent radii and 0.7 Å of both atoms' shortest: Ga–O 1.4 per nm² at 1.81 Å, Zn–O 1.4 per nm² at 1.85 Å, Te–In 4.1 per nm² at 2.81–3.09 Å, Te–Ba 2.7 per nm² at 3.40–3.41 Å", "structure": {"cell_A": [[0.0, 6.109, 0.0], [-11.92, 0.0, 0.0], [0.0, 0.0, 64.0]], "symbols": "In O O O Ba Ba O O In In O O Ba Ba O O In In O O O O Ba Ba O O In In O O Ba Ba O O In In O O O O Ba Ba O O In In O O Ba Ba O O In O In O O O Ba Ba O O In In O O Ba Ba O O In In O O O O Ba Ba O O In In O O Ba Ba O O In In O O O O Ba Ba O O In In O O Ba Ba O O In O Te Te Zn Ga Ga Te Te Te Te Zn Ga Ga Te Te Te Te Zn Ga Ga Te Te Te Te Zn Ga Ga Te Te Te Te Zn Ga Ga Te Te Te Te Zn Ga Ga Te Te Te Te Zn Ga Ga Te Te Te Te Zn Ga Ga Te Te", "substrate_atoms": 108, "positions_from_the_learned_potential_A": [[-2.99, 5.39, 7.58], [-2.96, 3.66, 6.88], [-3.03, 0.38, 9.17], [-0.18, 2.77, 9.65], [-0.02, 0.22, 9.98], [-2.91, 2.93, 9.86], [-4.45, 4.61, 11.62], [-1.51, 4.67, 11.66], [-3.01, 0.0, 11.93], [-0.02, 3.1, 11.7], [-4.48, 1.52, 11.89], [-1.54, 1.51, 11.94], [-0.0, 6.02, 13.61], [-2.98, 3.14, 13.61], [-3.14, 5.78, 14.08], [-0.16, 3.38, 14.08], [-5.81, 2.68, 15.97], [-2.83, 0.38, 15.97], [-3.76, 2.25, 15.97], [-0.78, 0.8, 15.97], [-0.16, 3.38, 17.86], [-3.14, 5.78, 17.86], [-2.98, 3.14, 18.32], [-0.0, 6.02, 18.32], [-1.5, 1.5, 20.01], [-4.48, 1.55, 20.01], [-0.03, 3.05, 20.14], [-3.01, 0.0, 20.14], [-1.5, 4.61, 20.28], [-4.48, 4.56, 20.28], [-2.98, 2.97, 21.96], [-0.0, 0.09, 21.96], [-0.16, 2.73, 22.42], [-3.14, 0.33, 22.42], [-2.83, 5.73, 24.32], [-5.81, 3.43, 24.32], [-0.78, 5.31, 24.32], [-3.76, 3.86, 24.32], [-3.14, 0.33, 26.21], [-0.16, 2.73, 26.21], [-0.0, 0.09, 26.67], [-2.98, 2.97, 26.67], [-4.43, 4.56, 28.37], [-1.46, 4.75, 28.49], [-3.01, 0.02, 28.41], [-11.92, 3.18, 28.71], [-4.49, 1.46, 28.63], [-1.61, 1.71, 28.81], [-0.26, 0.24, 30.44], [-3.39, 3.07, 30.6], [-2.92, 5.78, 31.16], [-11.45, 3.68, 30.87], [-3.21, 0.04, 33.08], [-3.51, 2.09, 33.45], [-8.95, 5.39, 7.58], [-8.92, 3.66, 6.88], [-8.99, 0.38, 9.17], [-6.14, 2.77, 9.65], [-5.98, 0.22, 9.98], [-8.88, 2.93, 9.86], [-10.41, 4.61, 11.62], [-7.47, 4.67, 11.66], [-8.97, 0.0, 11.93], [-5.98, 3.1, 11.7], [-10.44, 1.52, 11.89], [-7.5, 1.51, 11.94], [-5.96, 6.02, 13.61], [-8.94, 3.14, 13.61], [-9.1, 5.78, 14.08], [-6.12, 3.38, 14.08], [-11.77, 2.68, 15.97], [-8.79, 0.38, 15.97], [-9.72, 2.25, 15.97], [-6.74, 0.8, 15.97], [-6.12, 3.38, 17.86], [-9.1, 5.78, 17.86], [-8.94, 3.14, 18.32], [-5.96, 6.02, 18.32], [-7.46, 1.5, 20.01], [-10.44, 1.55, 20.01], [-5.99, 3.05, 20.14], [-8.97, 0.0, 20.14], [-7.46, 4.61, 20.28], [-10.44, 4.56, 20.28], [-8.94, 2.97, 21.96], [-5.96, 0.09, 21.96], [-6.12, 2.73, 22.42], [-9.1, 0.33, 22.42], [-8.79, 5.73, 24.32], [-11.77, 3.43, 24.32], [-6.74, 5.31, 24.32], [-9.72, 3.86, 24.32], [-9.1, 0.33, 26.21], [-6.12, 2.73, 26.21], [-5.96, 0.09, 26.67], [-8.94, 2.97, 26.67], [-10.45, 4.54, 28.13], [-7.48, 4.55, 28.29], [-9.05, 6.02, 28.51], [-5.97, 3.02, 28.45], [-10.51, 1.52, 28.69], [-7.48, 1.38, 28.53], [-6.15, 5.89, 30.26], [-8.71, 2.86, 30.21], [-8.99, 5.7, 30.77], [-5.98, 3.23, 30.55], [-10.23, 4.78, 32.21], [-11.4, 0.12, 33.09], [-3.07, 2.85, 57.12], [-0.0, 6.01, 57.03], [-4.0, 4.04, 55.11], [-10.94, 4.8, 55.05], [-1.6, 1.41, 55.63], [-8.86, 6.0, 54.07], [-6.09, 2.83, 54.05], [-0.18, 2.88, 53.82], [-2.86, 5.97, 53.82], [-10.42, 1.36, 52.45], [-4.53, 1.37, 52.46], [-7.47, 4.41, 52.44], [-2.92, 2.97, 51.08], [-0.13, 5.87, 51.06], [-6.09, 6.05, 50.89], [-8.9, 2.82, 50.88], [-4.5, 4.43, 49.51], [-10.47, 4.43, 49.5], [-1.53, 1.37, 49.5], [-8.88, 6.02, 48.13], [-6.09, 2.82, 48.11], [-0.13, 3.0, 47.94], [-2.94, 5.88, 47.93], [-10.46, 1.37, 46.56], [-4.51, 1.38, 46.55], [-7.49, 4.43, 46.55], [-2.92, 2.97, 45.18], [-0.13, 5.87, 45.16], [-6.09, 6.05, 44.99], [-8.9, 2.82, 44.98], [-4.5, 4.43, 43.61], [-10.47, 4.43, 43.6], [-1.53, 1.37, 43.6], [-8.88, 6.02, 42.23], [-6.09, 2.82, 42.21], [-0.13, 3.0, 42.04], [-2.94, 5.88, 42.03], [-10.46, 1.37, 40.66], [-4.51, 1.38, 40.65], [-7.49, 4.43, 40.65], [-2.92, 2.97, 39.28], [-0.13, 5.87, 39.26], [-6.09, 6.05, 39.09], [-8.9, 2.82, 39.08], [-4.41, 4.51, 37.77], [-10.54, 4.36, 37.67], [-1.43, 1.43, 37.69], [-9.08, 6.1, 36.39], [-6.09, 2.89, 36.63], [-0.16, 2.96, 36.01], [-2.97, 6.03, 36.09], [-10.73, 1.08, 34.53], [-4.6, 1.81, 34.88], [-7.54, 4.45, 35.1], [-6.09, 6.06, 33.65], [-8.82, 2.8, 33.59]], "relaxed_positions_A": [[-2.99, 5.39, 7.58], [-2.96, 3.66, 6.88], [-3.03, 0.38, 9.17], [-0.18, 2.77, 9.65], [-0.02, 0.22, 9.98], [-2.91, 2.93, 9.86], [-4.45, 4.61, 11.62], [-1.51, 4.67, 11.66], [-3.01, 0.0, 11.93], [-0.02, 3.1, 11.7], [-4.48, 1.52, 11.89], [-1.54, 1.51, 11.94], [-0.0, 6.02, 13.61], [-2.98, 3.14, 13.61], [-3.14, 5.78, 14.08], [-0.16, 3.38, 14.08], [-5.81, 2.68, 15.97], [-2.83, 0.38, 15.97], [-3.76, 2.25, 15.97], [-0.78, 0.8, 15.97], [-0.16, 3.38, 17.86], [-3.14, 5.78, 17.86], [-2.98, 3.14, 18.32], [-0.0, 6.02, 18.32], [-1.5, 1.5, 20.01], [-4.48, 1.55, 20.01], [-0.03, 3.05, 20.14], [-3.01, 0.0, 20.14], [-1.5, 4.61, 20.28], [-4.48, 4.56, 20.28], [-2.98, 2.97, 21.96], [-0.0, 0.09, 21.96], [-0.16, 2.73, 22.42], [-3.14, 0.33, 22.42], [-2.83, 5.73, 24.32], [-5.81, 3.43, 24.32], [-0.78, 5.31, 24.32], [-3.76, 3.86, 24.32], [-3.14, 0.33, 26.21], [-0.16, 2.73, 26.21], [-0.0, 0.09, 26.67], [-2.98, 2.97, 26.67], [-4.43, 4.56, 28.39], [-1.46, 4.75, 28.5], [-3.0, 0.03, 28.42], [-11.93, 3.18, 28.68], [-4.48, 1.47, 28.63], [-1.61, 1.71, 28.79], [-0.21, 0.25, 30.41], [-3.36, 3.08, 30.56], [-2.91, 5.85, 31.1], [-11.5, 3.65, 30.89], [-3.14, 0.05, 33.03], [-3.49, 2.07, 33.47], [-8.95, 5.39, 7.58], [-8.92, 3.66, 6.88], [-8.99, 0.38, 9.17], [-6.14, 2.77, 9.65], [-5.98, 0.22, 9.98], [-8.88, 2.93, 9.86], [-10.41, 4.61, 11.62], [-7.47, 4.67, 11.66], [-8.97, 0.0, 11.93], [-5.98, 3.1, 11.7], [-10.44, 1.52, 11.89], [-7.5, 1.51, 11.94], [-5.96, 6.02, 13.61], [-8.94, 3.14, 13.61], [-9.1, 5.78, 14.08], [-6.12, 3.38, 14.08], [-11.77, 2.68, 15.97], [-8.79, 0.38, 15.97], [-9.72, 2.25, 15.97], [-6.74, 0.8, 15.97], [-6.12, 3.38, 17.86], [-9.1, 5.78, 17.86], [-8.94, 3.14, 18.32], [-5.96, 6.02, 18.32], [-7.46, 1.5, 20.01], [-10.44, 1.55, 20.01], [-5.99, 3.05, 20.14], [-8.97, 0.0, 20.14], [-7.46, 4.61, 20.28], [-10.44, 4.56, 20.28], [-8.94, 2.97, 21.96], [-5.96, 0.09, 21.96], [-6.12, 2.73, 22.42], [-9.1, 0.33, 22.42], [-8.79, 5.73, 24.32], [-11.77, 3.43, 24.32], [-6.74, 5.31, 24.32], [-9.72, 3.86, 24.32], [-9.1, 0.33, 26.21], [-6.12, 2.73, 26.21], [-5.96, 0.09, 26.67], [-8.94, 2.97, 26.67], [-10.45, 4.54, 28.16], [-7.48, 4.56, 28.32], [-9.05, 6.03, 28.5], [-5.97, 3.02, 28.45], [-10.5, 1.53, 28.68], [-7.47, 1.38, 28.54], [-6.12, 5.91, 30.25], [-8.72, 2.9, 30.2], [-9.07, 5.7, 30.79], [-5.97, 3.24, 30.55], [-10.3, 4.74, 32.23], [-11.46, 0.07, 33.15], [-3.06, 2.82, 57.15], [0.01, 5.98, 57.06], [-3.99, 4.01, 55.13], [-10.93, 4.77, 55.08], [-1.59, 1.38, 55.66], [-8.84, 5.97, 54.1], [-6.07, 2.8, 54.08], [-0.16, 2.85, 53.85], [-2.85, 5.94, 53.84], [-10.4, 1.33, 52.48], [-4.52, 1.34, 52.49], [-7.46, 4.38, 52.47], [-2.91, 2.94, 51.11], [-0.11, 5.85, 51.09], [-6.07, 6.02, 50.92], [-8.88, 2.8, 50.91], [-4.49, 4.4, 49.54], [-10.46, 4.4, 49.53], [-1.51, 1.35, 49.52], [-8.87, 6.0, 48.16], [-6.07, 2.79, 48.14], [-0.11, 2.97, 47.97], [-2.92, 5.85, 47.96], [-10.45, 1.34, 46.59], [-4.5, 1.35, 46.58], [-7.47, 4.4, 46.57], [-2.91, 2.94, 45.21], [-0.11, 5.85, 45.19], [-6.07, 6.02, 45.02], [-8.88, 2.8, 45.01], [-4.49, 4.4, 43.64], [-10.46, 4.4, 43.63], [-1.51, 1.35, 43.62], [-8.87, 6.0, 42.26], [-6.07, 2.79, 42.24], [-0.11, 2.97, 42.07], [-2.92, 5.85, 42.06], [-10.45, 1.34, 40.69], [-4.5, 1.35, 40.68], [-7.47, 4.4, 40.67], [-2.91, 2.94, 39.31], [-0.11, 5.85, 39.29], [-6.07, 6.02, 39.12], [-8.88, 2.8, 39.11], [-4.39, 4.49, 37.78], [-10.53, 4.34, 37.69], [-1.43, 1.4, 37.72], [-9.07, 6.07, 36.41], [-6.07, 2.86, 36.64], [-0.17, 2.93, 36.04], [-2.96, 6.03, 36.12], [-10.73, 1.04, 34.54], [-4.6, 1.75, 34.88], [-7.54, 4.41, 35.12], [-6.04, 5.97, 33.65], [-8.83, 2.77, 33.6]], "largest_force_eV_per_A": 0.031}, "notes_on_the_results": {"warnings": ["Ba₂In₂O₅'s bare levels, and so the dipole, are those of its partly filled plane, and may be far from a real surface's. So may the line-up, where the crystals hardly bond.", "ZnGa₂Te₄'s bare levels, and so the dipole, are those of its partly filled plane, and may be far from a real surface's. So may the line-up, where the crystals hardly bond.", "The joined cell has rearranged, moving an atom of O in Ba₂In₂O₅ by 2.8 Å, and another search could end elsewhere.", "Alone, the slab of Ba₂In₂O₅ has rearranged, moving an atom of In by 4.1 Å. Its bare levels are that slab's, and the work is measured against it."]}, "run_times": ["structure search with the learned potential PET-MAD and D3 (164 atoms): 619 s on 16 vCPUs (AMD EPYC).", "r²SCAN+rVV10 potentials and edges of a bulk crystal in our DFT code, 2 runs (7 to 18 atoms): 7 to 17 s each on 16 vCPUs (AMD EPYC).", "HSE06 band edges of a bulk crystal in our DFT code (18 atoms): 14 s on 60 vCPUs (AMD EPYC).", "HSE06 band edges of a bulk crystal in our DFT code (7 atoms): 13 s on 16 vCPUs (AMD EPYC).", "r²SCAN+rVV10 relaxation of a slab in our DFT code, 3 runs (56 to 164 atoms): 135 to 1,135 s each on 16 vCPUs (AMD EPYC, Intel Xeon).", "r²SCAN+rVV10 single point of a slab in our DFT code, 3 runs (56 to 164 atoms): 42 to 349 s each on 16 vCPUs (AMD EPYC)."]}